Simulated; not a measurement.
{"film": "amorphous In–Ga–Zn oxide (In:Ga:Zn = 2:1:3)", "defect": "an added N₂ molecule", "series": "N₂ molecules in amorphous In–Ga–Zn oxide (In:Ga:Zn = 2:1:3), from site to site", "method": "Plane-wave PAW DFT in our DFT code, at the one k-point (¼, ¼, ¼) and at the film's own fixed lattice. r²SCAN found the structures, with the middle of a smooth cutoff at 330 eV in the searches and then at 540 eV. HSE06, DD-PBE0 and HISS are single points at those structures, at 510 eV. DD-PBE0 has 1/ε∞ = 0.26 of exact exchange, by the film's calculated ε∞, and HISS is a double range-separated hybrid. An even number of electrons was relaxed without spin, and then tested for a lower magnetic state in r²SCAN, but not in the hybrids. \"HSE06, relaxed\" is no single point, but has each structure converged again in HSE06. At each charge DFT relaxed starting structures about the site. Where a first round of those gave a form of the wanted sort, with an even number of electrons, a learned potential proposed more. The lowest form of that sort was taken, which needn't be the lowest in the cell. Where hops were searched, it then settled, step by step, into any lower minimum that it reaches with its charge kept, either over less than 0.2 eV or, if that minimum is no hop away, by a way no higher than its lowest hop. The film wasn't annealed about it. Only whole, neutral N₂ was searched. The first starts lay within about 3.5 Å of the chosen O, and were followed wherever they relaxed to. No dispersion correction was added, which would lower a molecule's energy in the film. Its turning and rattling are treated as harmonic vibrations, which is crude in a wide void. A hop moves the defect by over 1.5 Å, or changes which anions are bonded to each other. It keeps its charge all the way, and in r²SCAN has a barrier back of at least 0.15 eV. Ways on which the charge leaves for a band weren't aimed at, and don't count. A hop may only cross the void that it's in, and leaving that can take several times as much, so the lowest doesn't show how mobile it is. It starts beside its cell's widest void, so the barriers to leaving that are probably higher than those between narrower places. A hop's barrier is r²SCAN's highest saddle over the start, with no zero-point energy or correction for images. Where it has several, those within 0.1 eV of that one were tested too, and some lower ones, as where its prefactor is large. Its rate adds the waiting time over any of them that lengthens the wait by a quarter or more in some method. An untested one may still be the slowest. A rate is along that one way, and counts no time in any minimum but the start. A hop's end may fall further. A single hop may be undone, so these aren't the activation energies of diffusion. Climbing-image nudged elastic bands (NEBs) ran towards the likeliest neighbouring minima. A saddle was sought at each hump, and any that converged was relaxed down both sides, until saddles, or NEBs with no hump, joined the two ends, or a few rounds had run. The lowest hops found are given, with each sort of end in turn. Rates are from harmonic transition-state theory with quantum modes and no thermal expansion, times Skodje and Truhlar's tunnelling factor for a parabolic barrier. A prefactor is one saddle's rate divided by exp(−barrier/kT), so it includes the zero-point energy, which the barrier leaves out. Every method's rate has r²SCAN's prefactor, in which any other mode within 15 cm⁻¹ of zero counts as 15. The modes are the whole cell's, at the lower cutoff. Structures and charges are r²SCAN's. A way that was still unjoined after a few rounds of NEBs was dropped, unless those put it under every joined hop, in which case more were run. In, Ga and Zn count as bonded to O, F or N within 2.65, 2.35 and 2.5 Å, and to Cl within 0.35 more. Two anions are bonded within 2.1 Å, or 2.3 with Cl. A metal's count of O leaves out an added O₂. Its bond to O is broken or made if it passes that length by 0.15 Å on both sides.", "film's_making": "The film is modelled by 7 cubic, periodic and stoichiometric cells of 162 atoms, with no surface and no hydrogen of their own. A learned potential cooled each from a melt, at 10 K/ps from 1,900 to 700 K, at no pressure. 3 more of this film's cells were dropped for beginning to crystallise. r²SCAN relaxed the cells to zero pressure, though a cube keeps a shear stress of about 1 GPa, and aged them: it put a vacancy (neutral, and +2) or a proton at each O, or a hydride beside each metal atom, relaxed, undid that and relaxed again, and kept any form that was over 0.04 eV lower with no O–O or metal–metal bond. A wider search can still find lower ones. A sputtered or ALD film isn't made so, and its structure may differ.", "known_errors": "At 14 sites of seven such defects in two compositions, r²SCAN's search was repeated with about twice the starts and paths. Two, of F and Cl in an O's place, found lower starts and hadn't ended. Of the others' 14 lowest barriers, eight stayed within 0.05 eV, and six fell, by 3 to 23%, so a lower hop is often missed. Converged again in cells four times as large, in r²SCAN at the lower cutoff, 13 barriers moved by 0.06 eV (root mean square; 4% of their mean), and one of them by about 20%. Another, which moves 26 atoms, didn't converge there. At the same structures, 94 r²SCAN barriers, none of them O₂'s, differed in VASP by 0.05 eV (root mean square; 4% of their mean), and the oxide ion's by 9%. Against the RPA at the same structures, 131 barriers of F, Cl, N₂ and the oxide ion differed by 8% in r²SCAN, 4% in HSE06, 5% in DD-PBE0 and 14% in HISS (root mean squares, over their mean of 1.3 eV). These defects' prefactors weren't tested, and nor was the harmonic approximation.", "lab_check": "We know of no measured barrier or rate that is surely this defect's, so these values are unchecked.", "cell": {"atoms": "In24 Ga12 Zn36 O90", "side_Å": 12.76, "film's_density_g/cm³": 6.06}, "site": "cell 7, site 149, an O that was chosen beside its cell's widest void", "charges": [{"charge": "0", "start": {"it_is": "an N₂ molecule", "bonds": ["N–N at 1.094 Å"], "its_anions": [{"atom": "N", "its_metals_(and_how_many_O_each_has)": "none", "Bader_charge_e": -0.06}, {"atom": "N", "its_metals_(and_how_many_O_each_has)": "none", "Bader_charge_e": -0.02}]}, "search": "12 relaxations at neighbouring places, 14 NEBs and 9 saddles, some of which may be the same", "hops": [{"hop": "N₂ moves to another place", "its_move_Å": 5.24, "saddles_on_the_way": 1, "film's_change": {"furthest_move": "N by 5.37 Å", "move_over_0.5_Å": "2 N, 1 Zn, 2 O and 1 In", "bonds_broken": "1 In–O and 1 Zn–O", "bonds_made": "1 Zn–O"}, "saddle": {"its_unstable_mode_moves_most": "N", "bonds": ["N–N at 1.100 Å"], "its_anions": [{"atom": "N", "its_metals_(and_how_many_O_each_has)": "Zn at 2.34 Å (3 O)", "Bader_charge_e": -0.07}, {"atom": "N", "its_metals_(and_how_many_O_each_has)": "Zn at 2.46 Å (3 O)", "Bader_charge_e": -0.02}], "atoms_within_3.5_Å_of_the_moving_N_xyz": "N 0.00 0.00 0.00; N 0.76 -0.68 0.41; Zn -0.50 0.35 2.26; O 1.69 1.71 0.96; Zn 2.16 1.41 -0.91; O 2.03 -0.28 -1.83; O -2.11 -0.44 1.72; O -0.52 -2.72 -0.28; In 0.54 -1.90 -1.98; O -1.03 -0.54 -2.66; Zn -1.06 2.07 -1.94; O -1.21 2.16 1.76; O 0.73 2.71 -1.62; O -2.70 1.36 -1.17; Ga 0.47 3.00 1.39; In -2.27 -2.35 0.73; Zn -2.94 1.37 0.86; O 0.94 -0.24 3.28", "imaginary_wavenumber_cm⁻¹": 94}, "end": {"it_is": "an N₂ molecule", "bonds": ["N–N at 1.098 Å"], "its_anions": [{"atom": "N", "its_metals_(and_how_many_O_each_has)": "none", "Bader_charge_e": -0.06}, {"atom": "N", "its_metals_(and_how_many_O_each_has)": "none", "Bader_charge_e": -0.08}]}, "end_over_the_start_eV": {"r²SCAN": 1.68, "HSE06": 1.82, "DD-PBE0": 1.82, "HISS": 1.89, "HSE06, relaxed": 1.81}, "barrier_eV": {"r²SCAN": 2.8, "HSE06": 2.87, "DD-PBE0": 2.86, "HISS": 2.85, "HSE06, relaxed": 2.87}, "barrier's_range_across_methods": {"eV": 0.08, "percent_of_their_mean": 3}, "zero-point_change_eV": 0.04, "rates": {"100 °C": {"prefactor_THz": 0.28, "log10_of_the_rate_per_second": {"r²SCAN": -26.3, "HSE06": -27.3, "DD-PBE0": -27.2, "HISS": -27.0, "HSE06, relaxed": -27.3}, "range_in_decades": 1.0}, "250 °C": {"prefactor_THz": 0.35, "log10_of_the_rate_per_second": {"r²SCAN": -15.4, "HSE06": -16.1, "DD-PBE0": -16.0, "HISS": -15.9, "HSE06, relaxed": -16.1}, "range_in_decades": 0.7}, "400 °C": {"prefactor_THz": 0.37, "log10_of_the_rate_per_second": {"r²SCAN": -9.4, "HSE06": -9.9, "DD-PBE0": -9.9, "HISS": -9.8, "HSE06, relaxed": -9.9}, "range_in_decades": 0.6}}}], "barriers_of_the_other_hops_that_were_found,_in_r²SCAN_at_the_lower_cutoff_eV": [3.43, 3.55]}], "note_on_the_runs": "A run of rough relaxations has up to four, with the time of all and the steps of the longest.", "run_times": ["rough r²SCAN relaxations of a search, in our DFT code, 3 runs (164 atoms): 623 to 802 s each on 4 vCPUs (AMD EPYC 9755).", "rough r²SCAN bands, with their saddles and descents, in our DFT code, 14 runs (164 atoms): 271 to 3,712 s each on 4 vCPUs (AMD EPYC, AMD EPYC 9755, Intel Xeon).", "r²SCAN saddle search and single point, in our DFT code (164 atoms): 275 s on 8 vCPUs (AMD EPYC 9755).", "single points in HSE06, DD-PBE0, HISS, with the search for lower states, in our DFT code, 2 runs (164 atoms): 42 to 62 s each on one H100.", "HSE06 saddle search and single point, in our DFT code (164 atoms): 37 s on one H100.", "r²SCAN relaxation and single point, in our DFT code (164 atoms): 268 s on 8 vCPUs (AMD EPYC 9755).", "HSE06 relaxation and single point, in our DFT code (164 atoms): 27 s on one H100.", "the whole cell's rough r²SCAN force constants, by finite differences, in our DFT code, 2 runs (164 atoms): 206 to 215 s each on one H100."]}